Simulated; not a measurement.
{"title": "Ordered monolayers of R–Si(OH)₃ (R = biphenyl-4-yl) on 4H-SiC(0001), with one OH on each top Si atom", "method": "Plane-wave PAW DFT in VASP 6.6.1, at 0 K with no vibrations. rev-vdW-DF2 relaxed the structures, and r²SCAN+rVV10, optB88-vdW and BEEF-vdW are single points on those. The three vdW-DFs use VASP's recommended PAW datasets at 500 eV, and r²SCAN+rVV10 harder ones at 600 eV. The single points have real-space projectors, a dipole correction and on a metal a finer mesh of k-points than the relaxations. Smearing is Gaussian, of 0.15 eV on a metal and otherwise 0.03, and energies are extrapolated to none. At each density, rigid molecules with extended chains were packed from random starts, the learned potential PET-MAD-S with D3 relaxed and varied the best of those, and DFT relaxed the lowest few. The free molecule is the lowest of up to four conformers, with its chain extended.", "known_errors": "This kind of calculation missed our marks against measured monolayers, each of which was compared at its measured density, or else at the one with the lowest energy per molecule. For 33 layers the change of work function was off by 0.5 to 0.6 eV (69 to 87%, by the functional), mostly too negative, which is about as poor as guessing one value. Only 8 of those were measured from a clean face, and there rev-vdW-DF2 was off by 0.4 eV (56%). The tilts of 22 were off by 23° (109%), mostly too large. The thicknesses of 13 were off by 18%, and the densities of 18 by 19%, both mostly too small. The energies are unchecked. A second, harder search of 55 random layers found a packing over 0.1 eV lower for 3 of them, by up to 0.3 eV (16%). It moved their changes of work function, which depend strongly on the packing, by about 0.14 eV (12%) on average, and by up to 1.6 eV. Finer k-points moved 16 layers' energies by at most 0.02 eV (0.3% on average). The layer is a perfect crystal with at most three molecules in its cell, on a flat face. So small a cell can space the heads unevenly, which overstates a layer's crowding. A real layer has disordered chains, domains and pinholes, and may rebuild the face, as thiolates do on Cu, Ag and Au by binding adatoms. The search started from the stated form of the head, with acidic protons free to move, so another form may be lower. No barrier to forming the layer, or to its falling apart, was calculated. The energies leave out the entropy that a gas loses on binding, and any solvent, so they don't by themselves say which density forms. Its silanols aren't condensed with each other, as a real silane layer's partly are.", "face": {"name": "4H-SiC(0001), with one OH on each top Si atom", "made": "The slab was cut from the bulk crystal, with 4 bilayers and an H-capped back. The lowest bilayer and its H are held. The best arrangements from annealing with the learned potential PET-MAD-S were at most 0.01 eV lower in DFT. It keeps the lattice constants of r²SCAN+rVV10, and was relaxed again in each layer's own cell.", "reference": "In some cells the clean face takes another form, which in rev-vdW-DF2 lowers its energy by 0.17 eV per nm², and changes its work function by +0.25 eV. The energies and changes of work function all count from that form, whose gain per area and vacuum level are from runs in one such cell.", "caveat": "The full, ordered layer is an idealised ending. It ends on a hexagonally stacked bilayer, which is one of this polytype's two sorts of terrace."}, "molecule": {"formula": "C₁₂H₁₂O₃Si", "smiles": "O[Si](O)(O)c1ccc(cc1)c1ccccc1", "R": "biphenyl-4-yl"}, "equation": "O–H* + R–Si(OH)₃ → O–Si(OH)₂R* + H₂O", "notation": "* marks what is on the face, and a negative energy is downhill from the clean face and the gas. A tilt is from the face's normal, and the thickness runs from the clean face's highest atom to each molecule's highest, both other than H, and is averaged over the cell's molecules. The change of work function is that of the vacuum level over the face, against that under the slab. It leaves out band bending.", "layers": [{"molecules_per_nm²": 4.88, "area_per_molecule_Å²": 20.5, "molecules_in_the_cell": 2, "k_points": "2×3", "energy_of_the_equation_per_molecule_eV": {"rev-vdW-DF2": 0.21, "r²SCAN+rVV10": 0.11, "optB88-vdW": -0.14, "BEEF-vdW": 1.15}, "energy_per_area_in_rev-vdW-DF2_eV_per_nm²": 1.0, "change_of_work_function_eV": {"rev-vdW-DF2": -0.84, "r²SCAN+rVV10": -0.81, "optB88-vdW": -0.84, "BEEF-vdW": -0.83}, "tilt_of_each_tail_degrees": [13, 14], "thickness_Å": 10.3, "each_molecule's_bonds_to_the_face_Å": ["Si–O 1.69", "Si–O 1.65"], "packings_relaxed_with_the_potential": 80, "DFT's_other_packings_above_it_eV_per_molecule": [0.12], "doubts": ["Some of these results are doubtful; see the notes after them."], "notes_on_the_results": {"doubts": ["Another packing fell 0.06 eV a molecule lower in rev-vdW-DF2, as a new Si–O bond formed, so this layer may not last."]}}, {"molecules_per_nm²": 4.07, "area_per_molecule_Å²": 24.6, "molecules_in_the_cell": 2, "k_points": "2×3", "energy_of_the_equation_per_molecule_eV": {"rev-vdW-DF2": -0.69, "r²SCAN+rVV10": -0.79, "optB88-vdW": -1.07, "BEEF-vdW": 0.0}, "energy_per_area_in_rev-vdW-DF2_eV_per_nm²": -2.8, "change_of_work_function_eV": {"rev-vdW-DF2": -1.13, "r²SCAN+rVV10": -1.13, "optB88-vdW": -1.13, "BEEF-vdW": -1.11}, "tilt_of_each_tail_degrees": [29, 30], "thickness_Å": 9.3, "each_molecule's_bonds_to_the_face_Å": ["Si–O 1.64", "Si–O 1.64"], "packings_relaxed_with_the_potential": 80, "DFT's_other_packings_above_it_eV_per_molecule": [0.04, 0.17]}, {"molecules_per_nm²": 3.49, "area_per_molecule_Å²": 28.7, "molecules_in_the_cell": 2, "k_points": "2×3", "energy_of_the_equation_per_molecule_eV": {"rev-vdW-DF2": -0.9, "r²SCAN+rVV10": -0.99, "optB88-vdW": -1.27, "BEEF-vdW": -0.27}, "energy_per_area_in_rev-vdW-DF2_eV_per_nm²": -3.1, "change_of_work_function_eV": {"rev-vdW-DF2": -0.92, "r²SCAN+rVV10": -0.92, "optB88-vdW": -0.93, "BEEF-vdW": -0.91}, "tilt_of_each_tail_degrees": [39, 37], "thickness_Å": 8.5, "each_molecule's_bonds_to_the_face_Å": ["Si–O 1.64", "Si–O 1.64"], "packings_relaxed_with_the_potential": 80, "DFT's_other_packings_above_it_eV_per_molecule": [0.03, 0.07]}], "between_the_densities": {"molecules_per_nm²_with_the_lowest_energy_per_molecule": {"rev-vdW-DF2": 3.49, "r²SCAN+rVV10": 3.49, "optB88-vdW": 3.49, "BEEF-vdW": 3.49}, "one_density_is_within_0.05_eV_of_the_lowest_in_every_method": true, "energy_of_each_added_molecule_eV": {"from 3.49 to 4.07 per nm²": {"rev-vdW-DF2": 0.6, "r²SCAN+rVV10": 0.4, "optB88-vdW": 0.1, "BEEF-vdW": 1.7}, "from 4.07 to 4.88 per nm²": {"rev-vdW-DF2": 4.7, "r²SCAN+rVV10": 4.6, "optB88-vdW": 4.5, "BEEF-vdW": 6.9}}, "note": "An added molecule's energy is a small difference between two layers, which magnifies their errors several times."}, "structure_of_one_layer": {"molecules_per_nm²": 3.49, "cell_Å": [[-7.989, -7.687, 0.0], [2.663, -4.612, 0.0], [0.0, 0.0, 42.0]], "atoms_Å": ["C -5.33 -9.22 2.10 held", "H -5.33 -9.22 1.00 held", "Si -4.44 -7.69 2.73 held", "C -4.44 -7.69 4.63", "Si -5.32 -9.23 5.26", "C -5.32 -9.23 7.15", "Si -3.55 -9.22 7.79", "C -3.55 -9.22 9.69", "Si -5.33 -9.20 10.29", "O -5.37 -8.91 11.91", "H -5.11 -9.55 12.65", "C -2.66 -7.69 2.10 held", "H -2.66 -7.69 1.00 held", "Si -1.78 -6.15 2.73 held", "C -1.77 -6.15 4.63", "Si -2.66 -7.69 5.26", "C -2.66 -7.69 7.15", "Si -0.88 -7.69 7.80", "C -0.88 -7.70 9.71", "Si -2.66 -7.68 10.33", "O -2.69 -7.52 11.97", "H -2.51 -8.26 12.62", "C -5.33 -6.15 2.10 held", "H -5.33 -6.15 1.00 held", "Si -4.44 -4.61 2.73 held", "C -4.44 -4.61 4.62", "Si -5.32 -6.15 5.26", "C -5.32 -6.15 7.15", "Si -3.55 -6.15 7.79", "C -3.55 -6.15 9.69", "Si -5.34 -6.17 10.25", "O -5.46 -6.32 11.91", "H -5.40 -7.31 12.13", "C 0.00 -6.15 2.10 held", "H 0.00 -6.15 1.00 held", "Si 0.89 -4.61 2.73 held", "C 0.88 -4.61 4.62", "Si -0.00 -6.15 5.26", "C -0.00 -6.15 7.16", "Si -0.88 -1.53 7.79", "C -0.88 -1.52 9.68", "Si 0.01 -6.15 10.29", "O 0.23 -6.14 11.92", "H -0.31 -6.58 12.62", "C -2.66 -4.61 2.10 held", "H -2.66 -4.61 1.00 held", "Si -1.78 -3.08 2.73 held", "C -1.77 -3.07 4.63", "Si -2.66 -4.61 5.26", "C -2.66 -4.61 7.15", "Si -0.89 -4.61 7.80", "C -0.89 -4.61 9.70", "Si -2.66 -4.63 10.35", "O -2.60 -4.68 12.00", "C 0.00 -3.08 2.10 held", "H 0.00 -3.07 1.00 held", "Si 0.89 -1.54 2.73 held", "C 0.89 -1.54 4.63", "Si 0.00 -3.08 5.26", "C 0.00 -3.07 7.16", "Si 1.78 -3.08 7.80", "C -6.21 -10.76 9.73", "Si -0.01 -3.06 10.31", "O -0.09 -2.97 11.98", "H -0.89 -2.44 12.24", "C 0.00 -0.00 2.10 held", "H 0.00 0.00 1.00 held", "Si -4.44 -10.76 2.73 held", "C -4.44 -10.76 4.62", "Si -0.00 0.00 5.25", "C -0.01 0.01 7.14", "Si -6.22 -7.69 7.77", "C -6.23 -7.69 9.64", "Si -7.98 -7.68 10.35", "O -7.95 -7.63 12.00", "Si -3.02 -4.65 13.58", "O -2.60 -3.11 14.02", "O -4.65 -4.82 13.72", "C -2.27 -5.78 14.87", "C -1.24 -5.30 15.71", "C -0.74 -6.06 16.76", "C -1.28 -7.33 17.07", "C -2.32 -7.80 16.25", "C -2.80 -7.04 15.18", "C -0.77 -8.12 18.21", "C -0.10 -7.50 19.28", "C 0.38 -8.24 20.36", "C 0.18 -9.62 20.41", "C -0.49 -10.25 19.37", "C -0.96 -9.52 18.28", "H -2.89 -2.77 14.89", "H -5.05 -5.50 13.06", "H -0.78 -4.34 15.49", "H 0.09 -5.67 17.35", "H -2.76 -8.78 16.43", "H -3.60 -7.46 14.56", "H 0.03 -6.41 19.28", "H 0.90 -7.72 21.18", "H 0.56 -10.20 21.26", "H -0.62 -11.34 19.38", "H -1.44 -10.04 17.45", "Si 2.48 -4.30 13.60", "O 3.09 -2.75 13.86", "O 0.90 -4.40 13.98", "C 3.36 -5.27 14.93", "C 4.50 -4.73 15.55", "C 5.07 -5.34 16.67", "C 4.52 -6.51 17.22", "C 3.35 -7.02 16.63", "C 2.79 -6.42 15.51", "C 5.15 -7.17 18.39", "C 5.86 -6.43 19.35", "C 6.45 -7.06 20.44", "C 6.33 -8.44 20.61", "C 5.62 -9.19 19.67", "C 5.05 -8.56 18.56", "H 2.79 -2.30 14.68", "H 0.35 -4.01 13.25", "H 4.95 -3.81 15.16", "H 5.96 -4.89 17.11", "H 2.87 -7.89 17.08", "H 1.88 -6.84 15.07", "H 5.93 -5.34 19.25", "H 7.01 -6.46 21.17", "H 6.79 -8.93 21.47", "H 5.55 -10.27 19.77", "H 4.57 -9.17 17.79"]}, "run_times": ["rev-vdW-DF2 relaxation of a molecule in VASP, with the learned potential PET-MAD-S choosing the steps (28 atoms): 680 s on 32 vCPUs (AMD EPYC).", "single points of a molecule in VASP, in rev-vdW-DF2, optB88-vdW, BEEF-vdW (28 atoms): 430 s on 32 vCPUs (AMD EPYC).", "single points of a molecule in VASP, in r²SCAN+rVV10 (28 atoms): 297 s on 32 vCPUs (AMD EPYC).", "rev-vdW-DF2 relaxation of a molecule in VASP, with the learned potential PET-MAD-S choosing the steps (3 atoms): 206 s on 8 vCPUs (AMD EPYC).", "single points of a molecule in VASP, in rev-vdW-DF2, optB88-vdW, BEEF-vdW (3 atoms): 410 s on 8 vCPUs (AMD EPYC).", "single points of a molecule in VASP, in r²SCAN+rVV10 (3 atoms): 295 s on 8 vCPUs (AMD EPYC).", "search over packings with the learned potential PET-MAD-S and D3, 3 runs (105 to 127 atoms): 648 to 1,239 s each on 32 vCPUs (AMD EPYC, Intel Xeon).", "rev-vdW-DF2 relaxation in VASP, with the learned potential PET-MAD-S choosing the steps, 15 runs (55 to 127 atoms): 222 to 847 s each on 32 vCPUs (AMD EPYC, Intel Xeon).", "single points in VASP, in rev-vdW-DF2, optB88-vdW, BEEF-vdW, 6 runs (55 to 127 atoms): 219 to 581 s each on 32 vCPUs (AMD EPYC, Intel Xeon).", "single points in VASP, in r²SCAN+rVV10, 6 runs (55 to 127 atoms): 235 to 993 s each on 32 vCPUs (AMD EPYC, Intel Xeon).", "single points in VASP, in rev-vdW-DF2, with spin, 3 runs (105 to 127 atoms): 359 to 461 s each on 32 vCPUs (AMD EPYC, Intel Xeon)."]}